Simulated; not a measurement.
{"material": "Fm-3m TiC(100) on Fd-3m ZnRh₂O₄(100)", "family": "metals on semiconductors and insulators", "design": {"substrate": "ZnRh2O4", "film": "TiC", "fit": 1}, "method": "One abrupt interface between two stoichiometric slabs in vacuum, at 0 K, with the film strained to the substrate. Indices are on the axes of each space group's standard setting. Each crystal was relaxed beforehand in r²SCAN+rVV10 in VASP. The learned potential PET-MAD ranked its faces and endings, and with D3 chose the arrangement, and but for magnetic metals and some other magnets set the film's thinning and inner displacements and each slab's far face, which DFT holds as they are. r²SCAN+rVV10 in our DFT code (PAW, 480 eV, dipole correction) relaxed up to 6 Å on each side of the interface, and the same atoms of each slab alone, for up to three pairs of endings. The values are those of the pair with the highest work of separation less the cost of its two cuts, which is the potential's less what the bare slabs gain in DFT. Band edges are those of the unstrained bulk crystals in HSE06, plus any spin–orbit shift from r²SCAN in VASP, lined up by the atoms' potentials in each slab's middle, and followed to the interface along any field there.", "check_against_measurements": {"summary": "The barriers were compared with published measurements on 249 pairs, whatever face was measured and with a pair's two barriers related by its measured gap, and were 0.45 eV off for electrons and 0.53 for holes (root mean square), with the largest misses on wide gaps. Their differences between two substrates under one metal beat predicting none, though for electrons only narrowly without the gaps of over 5 eV, but those between two metals on one substrate didn't: they were 0.44 eV off against 0.38, though 70% of those measured at 0.2 eV or more had the right sign. The works were compared with those of 62 pairs, mostly from liquid drops on ceramics or glass and then raised by 28% (the median by which the solid metals' calculated surface energies exceed their liquids' measured surface tensions), and were 0.76 J/m² too high on average, most of all on nitrides, SiC and diamond, and their differences were worse than predicting none (1.04 against 0.54 J/m²). The dipole is unchecked. Where two metals' barriers were calculated to differ by 0.65 eV or more, the measured difference was typically a third of that, so a ranking of metals is the calculation's, and may not hold in real contacts. The 25 electron barriers that were calculated at 0.6 eV or less, with 1.5 eV or more for holes, were 0.5 eV too low on average. About a fifth of the library was added after this comparison: most of its magnets, ordered alloys and semimetals, every crystal of over 24 atoms, and those with Pr, Nd or a noble gas. Eleven electron barriers with those metals, seven of them Cr's, were then 0.77 eV off, or 0.43 without Cr on BN, which was 2.2 eV too low. Three more were stopped unfinished.", "properties": {"electron barrier": {"bar": "missed, with an error in a change of substrate of 0.63 eV, against a bar of 0.40 and 1.31 for predicting no change", "least_change_taken_as_resolved": "0.65 eV"}, "hole barrier": {"bar": "missed, with an error in a change of substrate of 0.80 eV, against a bar of 0.40 and 1.71 for predicting no change", "least_change_taken_as_resolved": "0.8 eV"}}, "failed": {"a barrier's change between two metals on one substrate": "an error of 0.44 eV, against a bar of 0.40 and 0.38 for predicting no change", "work of separation": "an error in a change of 1.04 J/m², against a bar of 0.45 and 0.54 for predicting no change"}}, "warnings": ["Nothing tests how far the two crystals would react in time, or whether this interface could be grown. Other faces, endings or oxygen contents can give very different values."], "caution": "Some of these results are doubtful; see the notes after them.", "substrate": {"formula": "ZnRh2O4", "space_group": "Fd-3m", "lattice_lengths_A": [8.506, 8.506, 8.506], "face": "(100)", "cells_in_the_ending": 1, "outer_planes_before_relaxing": "RhO₂, Zn at 1.1 Å, Rh₂O₄ at 2.2 Å (the cut goes through a plane of Rh₂O₄, and leaves it partly filled, with RhO₂)", "on_the_relaxed_bare_face": "each element's outermost atom lies at a depth of 0.0 Å for O, 0.3 Å for Rh and 1.4 Å for Zn", "hse06_gap_eV": 2.93, "r2scan_rvv10_gap_without_spin_orbit_coupling_eV": 1.38, "spin_orbit_coupling_included": true, "bare_ionisation_energy_eV": 6.65, "bare_electron_affinity_eV": 3.72}, "film": {"formula": "TiC", "space_group": "Fm-3m", "lattice_lengths_A": [4.326, 4.326, 4.326], "face": "(100)", "cells_in_the_ending": 1, "outer_planes_before_relaxing": "TiC, TiC at 2.2 Å", "on_the_relaxed_bare_face": "each element's outermost atom lies at a depth of 0.0 Å for C and 0.1 Å for Ti", "note": "The lattice lengths are the unstrained crystal's, and the bare levels the strained film's.", "bare_work_function_eV": 4.59}, "fit": "4 cells of TiC(100) on 1 of ZnRh₂O₄(100), with [01-1] along [011], in 36.2 Å² and 125 atoms; the film is strained by −1.7% and −1.7% in the plane and +1.0% along its normal", "values": {"electron_barrier_eV": 1.52, "hole_barrier_eV": 1.42, "work_of_separation_J_per_m2": 2.28, "shortest_distance_across_A": 1.92, "interface_dipole_eV": -0.65}, "standard_errors": {}, "definitions": {"electron_barrier_eV": "The substrate's conduction edge less the Fermi level.", "hole_barrier_eV": "The Fermi level less the substrate's valence edge.", "work_of_separation_J_per_m2": "The energy to part the interface into two relaxed slabs, with the film still strained.", "shortest_distance_across_A": "The shortest distance between an atom of the substrate and one of the film.", "interface_dipole_eV": "How far joining raises the film's levels against the substrate's, from where a common vacuum level puts them."}, "search": ["the learned potential PET-MAD, with D3's dispersion, relaxed 32 placings, and has a work of separation of 2.67 J/m² for this one", "ZnRh₂O₄ ends, before relaxing and in one cell of its face, in RhO₂, Zn at 1.1 Å, Rh₂O₄ at 2.2 Å (the cut goes through a plane of Rh₂O₄, and leaves it partly filled, with RhO₂)", "TiC ends, before relaxing and in one cell of its face, in TiC, TiC at 2.2 Å"], "other_endings": [], "bonding": "shortest distance across 1.92 Å (Ti–O, the film's atom first); contacts within 1.17 times their covalent radii and 0.7 Å of both atoms' shortest: Ti–O 5.5 per nm² at 1.92 Å, C–Rh 2.8 per nm² at 1.97 Å", "structure": {"cell_A": [[6.014, 0.0, 0.0], [0.0, 6.014, 0.0], [0.0, 0.0, 50.4]], "symbols": "O Rh O Zn O O Rh Rh O O Zn O O Rh Rh O O Zn O O Rh Rh O O Zn O O Rh Rh O O Zn O O Rh Rh O O Zn O O Rh Rh O O Zn O O Rh Rh O O Zn O O Rh Rh O O Zn O O Rh Rh O O Zn O O Rh Rh O O Zn O Rh O Ti C Ti C Ti C Ti C Ti C Ti C Ti C Ti C Ti C Ti C Ti C Ti C Ti C Ti C Ti C Ti C Ti C Ti C Ti C Ti C Ti C Ti C Ti C Ti C", "substrate_atoms": 77, "positions_from_the_learned_potential_A": [[1.67, 3.44, 7.0], [0.31, 4.63, 7.34], [4.83, 5.68, 7.45], [2.68, 2.93, 8.45], [6.01, 1.28, 9.37], [0.01, 4.56, 9.33], [4.53, 5.96, 9.32], [1.45, 5.94, 9.37], [2.99, 4.58, 9.47], [2.98, 1.32, 9.41], [5.99, 2.85, 10.45], [1.64, 0.0, 11.42], [4.38, 0.01, 11.42], [3.0, 1.5, 11.48], [3.01, 4.51, 11.49], [4.38, 3.0, 11.57], [1.62, 3.0, 11.57], [6.0, 6.01, 12.54], [3.01, 4.39, 13.53], [3.01, 1.62, 13.53], [1.5, 3.01, 13.61], [4.51, 3.01, 13.61], [0.0, 1.62, 13.69], [0.0, 4.39, 13.69], [3.01, 0.0, 14.67], [4.63, 3.01, 15.65], [1.39, 3.01, 15.65], [0.0, 4.51, 15.74], [0.0, 1.5, 15.74], [1.39, 0.0, 15.82], [4.63, 0.0, 15.82], [3.01, 3.01, 16.8], [6.01, 1.39, 17.78], [6.01, 4.63, 17.78], [4.51, 0.0, 17.86], [1.5, 0.0, 17.86], [3.01, 4.63, 17.94], [3.01, 1.39, 17.94], [0.0, 3.01, 18.92], [1.62, 0.0, 19.91], [4.39, 0.0, 19.91], [3.01, 1.5, 19.99], [3.01, 4.51, 19.99], [4.39, 3.01, 20.07], [1.62, 3.01, 20.07], [0.0, 0.0, 21.05], [3.01, 4.39, 22.03], [3.01, 1.62, 22.03], [1.5, 3.01, 22.11], [4.51, 3.01, 22.11], [0.0, 1.62, 22.2], [0.0, 4.39, 22.2], [3.01, 0.0, 23.18], [4.63, 3.01, 24.16], [1.39, 3.01, 24.16], [6.01, 4.51, 24.24], [0.0, 1.5, 24.24], [1.39, 0.0, 24.32], [4.63, 0.0, 24.32], [3.01, 3.0, 25.31], [0.0, 1.36, 26.28], [0.0, 4.63, 26.28], [4.51, 6.01, 26.36], [1.51, 6.0, 26.36], [3.01, 4.64, 26.46], [3.01, 1.38, 26.44], [0.09, 2.99, 27.43], [1.68, 6.0, 28.4], [4.4, 6.01, 28.39], [3.01, 1.51, 28.48], [3.05, 4.44, 28.5], [4.42, 2.99, 28.49], [1.7, 2.99, 28.46], [0.04, 5.79, 29.29], [3.09, 1.63, 30.43], [4.43, 3.12, 30.56], [5.95, 4.39, 30.48], [1.53, 3.01, 43.3], [0.03, 4.51, 43.4], [0.03, 4.51, 41.19], [1.53, 3.01, 41.21], [1.53, 3.01, 39.03], [0.03, 4.51, 39.04], [0.02, 4.51, 36.84], [1.53, 3.01, 36.86], [1.54, 3.01, 34.66], [0.03, 4.51, 34.71], [0.06, 4.54, 32.36], [1.52, 3.01, 32.54], [4.54, 3.01, 43.3], [3.03, 4.51, 43.4], [3.03, 4.51, 41.19], [4.54, 3.01, 41.21], [4.54, 3.01, 39.03], [3.03, 4.51, 39.04], [3.04, 4.51, 36.85], [4.54, 3.01, 36.86], [4.53, 3.01, 34.64], [3.03, 4.52, 34.65], [3.02, 4.53, 32.55], [4.54, 3.01, 32.53], [1.53, 0.0, 43.3], [0.03, 1.51, 43.4], [0.03, 1.51, 41.19], [1.53, 0.0, 41.21], [1.53, 0.0, 39.03], [0.03, 1.5, 39.04], [0.02, 1.51, 36.85], [1.53, 0.0, 36.86], [1.54, 0.0, 34.69], [0.03, 1.5, 34.66], [0.05, 1.49, 32.61], [1.53, 0.0, 32.48], [4.54, 0.0, 43.3], [3.03, 1.51, 43.4], [3.03, 1.51, 41.19], [4.54, 0.0, 41.21], [4.54, 0.0, 39.03], [3.03, 1.5, 39.04], [3.04, 1.51, 36.84], [4.54, 0.0, 36.86], [4.53, 0.0, 34.66], [3.03, 1.5, 34.71], [3.0, 1.48, 32.3], [4.54, 0.02, 32.52]], "relaxed_positions_A": [[1.67, 3.44, 7.0], [0.31, 4.63, 7.34], [4.83, 5.68, 7.45], [2.68, 2.93, 8.45], [6.01, 1.28, 9.37], [0.01, 4.56, 9.33], [4.53, 5.96, 9.32], [1.45, 5.94, 9.37], [2.99, 4.58, 9.47], [2.98, 1.32, 9.41], [5.99, 2.85, 10.45], [1.64, 0.0, 11.42], [4.38, 0.01, 11.42], [3.0, 1.5, 11.48], [3.01, 4.51, 11.49], [4.38, 3.0, 11.57], [1.62, 3.0, 11.57], [6.0, 6.01, 12.54], [3.01, 4.39, 13.53], [3.01, 1.62, 13.53], [1.5, 3.01, 13.61], [4.51, 3.01, 13.61], [0.0, 1.62, 13.69], [0.0, 4.39, 13.69], [3.01, 0.0, 14.67], [4.63, 3.01, 15.65], [1.39, 3.01, 15.65], [0.0, 4.51, 15.74], [0.0, 1.5, 15.74], [1.39, 0.0, 15.82], [4.63, 0.0, 15.82], [3.01, 3.01, 16.8], [6.01, 1.39, 17.78], [6.01, 4.63, 17.78], [4.51, 0.0, 17.86], [1.5, 0.0, 17.86], [3.01, 4.63, 17.94], [3.01, 1.39, 17.94], [0.0, 3.01, 18.92], [1.62, 0.0, 19.91], [4.39, 0.0, 19.91], [3.01, 1.5, 19.99], [3.01, 4.51, 19.99], [4.39, 3.01, 20.07], [1.62, 3.01, 20.07], [0.0, 0.0, 21.05], [3.01, 4.39, 22.03], [3.01, 1.62, 22.03], [1.5, 3.01, 22.11], [4.51, 3.01, 22.11], [0.0, 1.62, 22.2], [0.0, 4.39, 22.2], [3.01, 0.0, 23.18], [4.63, 3.01, 24.16], [1.39, 3.01, 24.16], [6.01, 4.51, 24.24], [0.0, 1.5, 24.24], [1.39, 0.0, 24.32], [4.63, 0.0, 24.32], [3.0, 3.0, 25.31], [-0.0, 1.36, 26.27], [-0.0, 4.63, 26.28], [4.51, 6.01, 26.36], [1.51, 6.01, 26.36], [3.01, 4.64, 26.47], [3.0, 1.37, 26.44], [0.07, 2.99, 27.42], [1.66, 6.01, 28.4], [4.38, 6.01, 28.39], [3.0, 1.51, 28.49], [3.03, 4.44, 28.49], [4.41, 2.99, 28.5], [1.7, 2.98, 28.44], [0.01, 5.8, 29.31], [3.16, 1.63, 30.44], [4.49, 3.11, 30.59], [6.0, 4.4, 30.49], [1.54, 3.01, 43.31], [0.04, 4.52, 43.42], [0.04, 4.52, 41.2], [1.54, 3.01, 41.22], [1.54, 3.01, 39.04], [0.04, 4.52, 39.05], [0.04, 4.51, 36.85], [1.54, 3.01, 36.88], [1.55, 3.01, 34.69], [0.04, 4.52, 34.72], [0.06, 4.53, 32.4], [1.54, 3.01, 32.56], [4.55, 3.01, 43.31], [3.05, 4.52, 43.42], [3.05, 4.52, 41.2], [4.55, 3.01, 41.22], [4.55, 3.01, 39.04], [3.05, 4.52, 39.05], [3.05, 4.51, 36.87], [4.55, 3.01, 36.88], [4.55, 3.02, 34.67], [3.04, 4.52, 34.67], [3.03, 4.53, 32.55], [4.55, 3.02, 32.56], [1.54, 0.01, 43.31], [0.04, 1.51, 43.42], [0.04, 1.51, 41.2], [1.54, 0.0, 41.22], [1.54, 0.01, 39.04], [0.04, 1.51, 39.05], [0.04, 1.51, 36.87], [1.54, 0.01, 36.87], [1.55, 0.0, 34.69], [0.04, 1.51, 34.68], [0.07, 1.49, 32.6], [1.54, 0.01, 32.5], [4.55, 0.01, 43.31], [3.05, 1.51, 43.42], [3.05, 1.51, 41.2], [4.55, 0.0, 41.22], [4.55, 0.01, 39.04], [3.05, 1.51, 39.05], [3.05, 1.51, 36.85], [4.55, 0.01, 36.87], [4.55, 0.01, 34.68], [3.05, 1.51, 34.72], [3.03, 1.5, 32.36], [4.55, 0.02, 32.54]], "largest_force_eV_per_A": 0.022}, "notes_on_the_results": {"known_limit": "Against measurements of liquid metals on crystals with a gap, this method's works of separation did worse than predicting no change. They are those of ideal, clean faces, and can be many times the measured ones, above all on diamond, SiC and nitrides. Our DFT code often warns that a k-mesh, which is shifted off Γ, lacks the crystal's symmetry. For 107 bulk crystals with that warning, the HSE06 gaps were within 0.1 eV of VASP's. Its effect on the slabs is untested. ", "warnings": ["Alone, the slab of ZnRh₂O₄ has states deep in its gap, as a face that isn't fully reconstructed does. Its bare levels, the dipole and the work may therefore be far from a real surface's, and so may the line-up where the crystals hardly bond."]}, "run_times": ["structure search with the learned potential PET-MAD and D3 (125 atoms): 234 s on 16 vCPUs (AMD EPYC).", "r²SCAN+rVV10 potentials and edges of a bulk crystal in our DFT code (14 atoms): 10 s on 16 vCPUs (AMD EPYC).", "HSE06 band edges of a bulk crystal in our DFT code (14 atoms): 31 s on 16 vCPUs (Intel Xeon).", "r²SCAN+rVV10 relaxation of a slab in our DFT code, 3 runs (48 to 125 atoms): 92 to 539 s each on 16 vCPUs (AMD EPYC, Intel Xeon).", "r²SCAN+rVV10 single point of a slab in our DFT code, 3 runs (48 to 125 atoms): 69 to 388 s each on 16 vCPUs (AMD EPYC, Intel Xeon)."]}